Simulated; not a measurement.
{"material": "R-3c Al₂O₃(01-12) on P-4m2 HgCdTe₂(100) [zincblende (110)]", "family": "junctions of semiconductors and insulators", "design": {"substrate": "HgCdTe2", "film": "Al2O3", "fit": 1}, "method": "One abrupt interface between two stoichiometric slabs in vacuum, at 0 K, with the film strained to the substrate. Indices are on the axes of each space group's standard setting. Each crystal was relaxed beforehand in r²SCAN+rVV10 in VASP. The learned potential PET-MAD ranked its faces and endings, and with D3 chose the arrangement, and but for magnetic metals and some other magnets set the film's thinning and inner displacements and each slab's far face, which DFT holds as they are. r²SCAN+rVV10 in our DFT code (PAW, 480 eV, dipole correction) relaxed up to 6 Å on each side of the interface, and the same atoms of each slab alone, for up to three pairs of endings. The values are those of the pair with the highest work of separation less the cost of its two cuts, which is the potential's less what the bare slabs gain in DFT. Band edges are those of the unstrained bulk crystals in HSE06, plus any spin–orbit shift from r²SCAN in VASP, lined up by the atoms' potentials in each slab's middle, and followed to the interface along any field there.", "check_against_measurements": {"summary": "The valence offsets were compared with published measurements on 103 pairs, whatever face was measured, and the conduction offsets on 40, many of them derived from measured gaps. They were 0.91 and 0.93 eV off (root mean square). Half of the valence offsets were within 0.38 eV, but 19 missed by over 1 eV, and the worst by 3.9 eV. Sorted afterwards, those with a face that is said to be made neutral by a partly filled plane, or with a warning of a field, did no better than predicting no change, and those with a gap of over 6 eV were about 1.2 eV off. The work and the dipole are unchecked. About a fifth of the library was added after this comparison: most of its magnets, ordered alloys and semimetals, every crystal of over 24 atoms, and those with Pr, Nd or a noble gas.", "properties": {"valence offset": {"bar": "missed, with a mean error in a change of 0.92 eV, against a bar of 0.35 and 1.76 for predicting no change", "least_change_taken_as_resolved": "0.95 eV"}, "conduction offset": {"bar": "missed, with a mean error in a change of 0.70 eV, against a bar of 0.35 and 1.42 for predicting no change", "least_change_taken_as_resolved": "0.95 eV"}}}, "known_limit": "Our DFT code often warns that a k-mesh, which is shifted off Γ, lacks the crystal's symmetry. For 107 bulk crystals with that warning, the HSE06 gaps were within 0.1 eV of VASP's. Its effect on the slabs is untested.", "warnings": ["Spin–orbit coupling may close or invert HgCdTe₂'s gap, which these edges don't allow for, so they may be out by a few tenths of an eV.", "Under this face, HgCdTe₂'s ordered cell has planes with unlike shares of Hg and Cd, where a random alloy's are alike. So its bare levels and the values belong to this ordering and ending, and needn't be the alloy's.", "HgCdTe₂ is a small ordered cell, which stands for a crystal whose mixed atoms are usually disordered. Its gap and band edges may differ from a random one's by a few tenths of an eV.", "Nothing tests how far the two crystals would react in time, or whether this interface could be grown. Other faces, endings or oxygen contents can give very different values."], "substrate": {"formula": "HgCdTe2", "space_group": "P-4m2", "lattice_lengths_A": [4.609, 4.609, 6.555], "face": "(100)", "cells_in_the_ending": 1, "outer_planes_before_relaxing": "CdTe, HgTe at 2.3 Å", "on_the_relaxed_bare_face": "each element's outermost atom lies at a depth of 0.0 Å for Te, 0.8 Å for Cd and 2.4 Å for Hg", "hse06_gap_eV": 0.43, "r2scan_rvv10_gap_without_spin_orbit_coupling_eV": 0.29, "spin_orbit_coupling_included": true, "bare_ionisation_energy_eV": 5.1, "bare_electron_affinity_eV": 4.67}, "film": {"formula": "Al2O3", "space_group": "R-3c", "lattice_lengths_A": [4.749, 4.749, 12.952], "face": "(01-12)", "cells_in_the_ending": 1, "outer_planes_before_relaxing": "O₂, Al₂ at 0.4 Å, O₂ at 1.1 Å, Al₂ at 1.8 Å", "on_the_relaxed_bare_face": "each element's outermost atom lies at a depth of 0.0 Å for O and 0.4 Å for Al", "note": "The lattice lengths are the unstrained crystal's, and the bare levels the strained film's.", "hse06_gap_eV": 8.2, "r2scan_rvv10_gap_without_spin_orbit_coupling_eV": 7.18, "spin_orbit_coupling_included": false, "bare_ionisation_energy_eV": 8.14, "bare_electron_affinity_eV": -0.05}, "fit": "4 cells of Al₂O₃(01-12) on 3 of HgCdTe₂(100), with [2-1-10] along [010], in 90.6 Å² and 260 atoms; the film is strained by −2.9% and −3.9% in the plane and +3.0% along its normal", "values": {"valence_offset_eV": -3.11, "conduction_offset_eV": 4.65, "work_of_separation_J_per_m2": 0.54, "shortest_distance_across_A": 2.37, "interface_dipole_eV": -0.07, "alignment": "straddling (type I), with the lower conduction edge in HgCdTe₂ and the higher valence edge in HgCdTe₂"}, "standard_errors": {}, "definitions": {"valence_offset_eV": "The film's valence edge less the substrate's.", "conduction_offset_eV": "The film's conduction edge less the substrate's.", "work_of_separation_J_per_m2": "The energy to part the interface into two relaxed slabs, with the film still strained.", "shortest_distance_across_A": "The shortest distance between an atom of the substrate and one of the film.", "interface_dipole_eV": "How far joining raises the film's levels against the substrate's, from where a common vacuum level puts them."}, "search": ["the learned potential PET-MAD, with D3's dispersion, relaxed 32 placings of 2 pairs of endings, and has a work of separation of 0.53 J/m² for this one", "HgCdTe₂ ends, before relaxing and in one cell of its face, in CdTe, HgTe at 2.3 Å", "Al₂O₃ ends, before relaxing and in one cell of its face, in O₂, Al₂ at 0.4 Å, O₂ at 1.1 Å, Al₂ at 1.8 Å", "HgCdTe₂'s indices are on its ordered cell's axes, and its (100) is the (110) face of its parent zincblende"], "other_endings": ["in the same DFT with HgCdTe₂ ending in HgTe, CdTe at 2.3 Å, which ranks 0.12 J/m² behind: valence offset −2.59 eV, conduction offset +5.17 eV, dipole +0.35 eV and work of separation 0.41 J/m², with a bare ionisation energy of 5.21 eV for HgCdTe₂ and O–Hg nearest across (its joined cell's furthest atom, of Hg, moved 0.71 Å)"], "bonding": "shortest distance across 2.37 Å (O–Cd, the film's atom first); contacts within 1.17 times their covalent radii and 0.7 Å of both atoms' shortest: O–Cd 3.3 per nm² at 2.37–2.42 Å, Al–Te 3.3 per nm² at 2.85–2.99 Å, Al–Cd 2.2 per nm² at 3.01–3.06 Å", "structure": {"cell_A": [[4.609, 0.0, 0.0], [0.0, 19.666, 0.0], [0.0, 0.0, 53.76]], "symbols": "Hg Te Cd Te Hg Te Cd Te Hg Te Cd Te Hg Te Cd Te Hg Te Cd Te Hg Te Cd Te Hg Te Cd Te Hg Te Cd Te Hg Te Cd Te Hg Te Cd Te Hg Te Cd Te Hg Te Cd Te Hg Te Cd Te Hg Te Cd Te Hg Te Cd Te O O Al Al O O Al Al O O O O Al Al O O Al Al O O O O Al Al O O Al Al O O O O Al Al O O Al Al O O O O Al Al O O Al Al O O O O Al Al O O Al Al O O O O Al Al O O Al Al O O O O Al Al O O Al Al O O O O Al Al O O Al Al O O O O Al Al O O Al Al O O O O Al Al O O Al Al O O O O Al Al O O Al Al O O O O Al Al O O Al Al O O O O Al Al O O Al Al O O O O Al Al O O Al Al O O O O Al Al O O Al Al O O O O Al Al O O Al Al O O O O Al Al O O Al Al O O O O Al Al O O Al Al O O O O Al Al O O Al Al O O", "substrate_atoms": 60, "positions_from_the_learned_potential_A": [[4.61, 19.22, 7.85], [2.3, 4.78, 7.05], [2.31, 3.36, 9.49], [0.0, 1.7, 9.59], [0.0, 0.0, 11.87], [2.3, 4.91, 11.87], [2.3, 3.28, 14.17], [0.0, 1.65, 14.17], [0.0, 0.0, 16.48], [2.3, 4.91, 16.48], [2.3, 3.28, 18.78], [0.0, 1.65, 18.78], [0.0, 0.0, 21.09], [2.3, 4.91, 21.09], [2.3, 3.28, 23.39], [0.0, 1.65, 23.39], [4.4, 19.63, 25.61], [2.39, 4.85, 25.74], [2.41, 2.95, 27.78], [0.15, 1.4, 27.99], [4.61, 6.11, 7.85], [2.3, 11.33, 7.05], [2.31, 9.91, 9.49], [0.0, 8.26, 9.59], [0.0, 6.56, 11.87], [2.3, 11.46, 11.87], [2.3, 9.83, 14.17], [0.0, 8.2, 14.17], [0.0, 6.56, 16.48], [2.3, 11.46, 16.48], [2.3, 9.83, 18.78], [0.0, 8.2, 18.78], [0.0, 6.56, 21.09], [2.3, 11.46, 21.09], [2.3, 9.83, 23.39], [0.0, 8.2, 23.39], [0.09, 6.49, 25.62], [2.45, 11.46, 25.73], [2.38, 9.64, 27.84], [4.6, 8.02, 27.98], [4.61, 12.66, 7.85], [2.3, 17.89, 7.05], [2.31, 16.47, 9.49], [0.0, 14.81, 9.59], [0.0, 13.11, 11.87], [2.3, 18.02, 11.87], [2.3, 16.39, 14.17], [0.0, 14.76, 14.17], [0.0, 13.11, 16.48], [2.3, 18.02, 16.48], [2.3, 16.39, 18.78], [0.0, 14.76, 18.78], [0.0, 13.11, 21.09], [2.3, 18.02, 21.09], [2.3, 16.39, 23.39], [0.0, 14.76, 23.39], [0.21, 13.12, 25.69], [2.16, 18.02, 25.68], [2.23, 16.44, 27.97], [0.01, 14.8, 27.94], [1.93, 2.67, 46.71], [2.81, 0.21, 46.71], [3.41, 3.51, 46.29], [1.34, 1.05, 46.29], [0.33, 19.3, 45.72], [4.41, 2.09, 45.72], [1.2, 3.16, 44.92], [3.55, 0.7, 44.92], [2.82, 18.64, 44.5], [1.93, 1.43, 44.5], [4.23, 0.63, 43.18], [0.51, 3.09, 43.18], [1.23, 1.38, 42.82], [3.52, 18.59, 42.82], [2.63, 2.45, 42.06], [2.11, 19.65, 42.06], [3.51, 1.05, 41.3], [1.23, 3.51, 41.3], [0.51, 1.8, 40.96], [4.23, 19.0, 40.96], [1.92, 3.43, 39.59], [2.82, 0.98, 39.59], [3.53, 18.93, 39.24], [1.21, 1.72, 39.24], [0.33, 0.33, 38.48], [4.41, 2.78, 38.48], [1.21, 18.6, 37.72], [3.53, 1.39, 37.72], [2.82, 19.34, 37.38], [1.92, 2.14, 37.38], [4.23, 1.31, 36.01], [0.52, 18.52, 36.01], [1.23, 2.06, 35.66], [3.51, 19.27, 35.66], [2.64, 3.12, 34.92], [2.11, 0.66, 34.91], [3.53, 1.73, 34.15], [1.23, 18.94, 34.14], [0.53, 2.48, 33.79], [4.23, 0.02, 33.78], [1.93, 18.84, 32.43], [2.84, 1.69, 32.46], [3.54, 19.63, 32.04], [1.23, 2.4, 32.08], [0.37, 1.01, 31.31], [4.48, 3.48, 31.24], [1.32, 19.27, 30.59], [3.51, 2.05, 30.59], [2.82, 0.43, 30.33], [2.03, 2.94, 30.16], [1.93, 17.42, 46.71], [2.81, 14.96, 46.71], [3.41, 18.26, 46.29], [1.34, 15.8, 46.29], [0.33, 14.38, 45.72], [4.41, 16.84, 45.72], [1.2, 17.91, 44.92], [3.55, 15.45, 44.92], [2.82, 13.72, 44.5], [1.93, 16.18, 44.5], [4.23, 15.38, 43.18], [0.51, 17.84, 43.18], [1.23, 16.13, 42.82], [3.52, 13.67, 42.82], [2.63, 17.19, 42.06], [2.11, 14.74, 42.06], [3.51, 15.8, 41.3], [1.23, 18.26, 41.3], [0.51, 16.55, 40.96], [4.23, 14.09, 40.96], [1.92, 18.18, 39.59], [2.82, 15.72, 39.59], [3.53, 14.01, 39.24], [1.21, 16.47, 39.24], [0.33, 15.08, 38.48], [4.41, 17.53, 38.48], [1.21, 13.68, 37.72], [3.53, 16.14, 37.72], [2.82, 14.43, 37.38], [1.92, 16.89, 37.38], [4.23, 16.06, 36.01], [0.52, 13.61, 36.01], [1.23, 16.81, 35.66], [3.51, 14.35, 35.66], [2.63, 17.87, 34.91], [2.1, 15.41, 34.92], [3.5, 16.47, 34.17], [1.2, 14.02, 34.15], [0.49, 17.23, 33.8], [4.2, 14.77, 33.79], [1.89, 13.96, 32.49], [2.79, 16.45, 32.47], [3.47, 14.68, 32.04], [1.15, 17.14, 32.11], [0.29, 15.78, 31.28], [4.44, 18.22, 31.23], [1.19, 14.35, 30.46], [3.41, 16.81, 30.73], [2.73, 15.21, 30.32], [1.99, 17.65, 30.06], [1.93, 12.5, 46.71], [2.81, 10.05, 46.71], [3.41, 13.34, 46.29], [1.34, 10.88, 46.29], [0.33, 9.47, 45.72], [4.41, 11.93, 45.72], [1.2, 12.99, 44.92], [3.55, 10.53, 44.92], [2.82, 8.8, 44.5], [1.93, 11.26, 44.5], [4.23, 10.46, 43.18], [0.51, 12.92, 43.18], [1.23, 11.22, 42.82], [3.52, 8.76, 42.82], [2.63, 12.28, 42.06], [2.11, 9.82, 42.06], [3.51, 10.88, 41.3], [1.23, 13.34, 41.3], [0.51, 11.63, 40.96], [4.23, 9.17, 40.96], [1.92, 13.27, 39.59], [2.82, 10.81, 39.59], [3.53, 9.1, 39.24], [1.21, 11.56, 39.24], [0.33, 10.16, 38.48], [4.41, 12.62, 38.48], [1.21, 8.76, 37.72], [3.53, 11.22, 37.72], [2.82, 9.51, 37.38], [1.92, 11.97, 37.38], [4.23, 11.15, 36.01], [0.52, 8.69, 36.01], [1.23, 11.89, 35.66], [3.51, 9.44, 35.66], [2.63, 12.95, 34.92], [2.11, 10.5, 34.92], [3.5, 11.57, 34.15], [1.23, 9.1, 34.17], [0.49, 12.31, 33.78], [4.24, 9.86, 33.81], [1.93, 9.08, 32.48], [2.79, 11.48, 32.43], [3.57, 9.76, 32.12], [1.17, 12.29, 32.03], [0.27, 10.85, 31.24], [4.36, 13.3, 31.25], [1.3, 9.43, 30.7], [3.37, 11.88, 30.66], [2.72, 10.3, 30.08], [1.9, 12.73, 30.27], [1.93, 7.59, 46.71], [2.81, 5.13, 46.71], [3.41, 8.43, 46.29], [1.34, 5.97, 46.29], [0.33, 4.55, 45.72], [4.41, 7.01, 45.72], [1.2, 8.07, 44.92], [3.55, 5.62, 44.92], [2.82, 3.89, 44.5], [1.93, 6.34, 44.5], [4.23, 5.55, 43.18], [0.51, 8.01, 43.18], [1.23, 6.3, 42.82], [3.52, 3.84, 42.82], [2.63, 7.36, 42.06], [2.11, 4.9, 42.06], [3.51, 5.97, 41.3], [1.23, 8.42, 41.3], [0.51, 6.71, 40.96], [4.23, 4.26, 40.96], [1.92, 8.35, 39.59], [2.82, 5.89, 39.59], [3.53, 4.18, 39.24], [1.21, 6.64, 39.24], [0.33, 5.24, 38.48], [4.41, 7.7, 38.48], [1.21, 3.85, 37.72], [3.53, 6.3, 37.72], [2.82, 4.59, 37.38], [1.92, 7.05, 37.38], [4.23, 6.23, 36.01], [0.52, 3.77, 36.01], [1.23, 6.98, 35.66], [3.51, 4.52, 35.66], [2.64, 8.04, 34.92], [2.12, 5.58, 34.92], [3.53, 6.64, 34.15], [1.24, 4.19, 34.15], [0.53, 7.4, 33.79], [4.25, 4.93, 33.78], [1.97, 4.12, 32.44], [2.85, 6.58, 32.48], [3.58, 4.91, 32.02], [1.26, 7.31, 32.05], [0.37, 5.94, 31.24], [4.43, 8.4, 31.31], [1.38, 4.53, 30.69], [3.52, 7.01, 30.47], [2.84, 5.36, 30.24], [1.98, 7.82, 30.35]], "relaxed_positions_A": [[4.61, 19.22, 7.85], [2.3, 4.78, 7.05], [2.31, 3.36, 9.49], [0.0, 1.7, 9.59], [0.0, 0.0, 11.87], [2.3, 4.91, 11.87], [2.3, 3.28, 14.17], [0.0, 1.65, 14.17], [0.0, 0.0, 16.48], [2.3, 4.91, 16.48], [2.3, 3.28, 18.78], [0.0, 1.65, 18.78], [0.0, 0.0, 21.09], [2.3, 4.91, 21.09], [2.3, 3.28, 23.39], [0.0, 1.65, 23.39], [4.42, 19.6, 25.57], [2.37, 4.84, 25.75], [2.39, 2.9, 27.79], [0.12, 1.35, 27.98], [4.61, 6.11, 7.85], [2.3, 11.33, 7.05], [2.31, 9.91, 9.49], [0.0, 8.26, 9.59], [0.0, 6.56, 11.87], [2.3, 11.46, 11.87], [2.3, 9.83, 14.17], [0.0, 8.2, 14.17], [0.0, 6.56, 16.48], [2.3, 11.46, 16.48], [2.3, 9.83, 18.78], [0.0, 8.2, 18.78], [0.0, 6.56, 21.09], [2.3, 11.46, 21.09], [2.3, 9.83, 23.39], [0.0, 8.2, 23.39], [0.07, 6.48, 25.62], [2.45, 11.46, 25.74], [2.39, 9.61, 27.85], [4.62, 8.0, 27.98], [4.61, 12.66, 7.85], [2.3, 17.89, 7.05], [2.31, 16.47, 9.49], [0.0, 14.81, 9.59], [0.0, 13.11, 11.87], [2.3, 18.02, 11.87], [2.3, 16.39, 14.17], [0.0, 14.76, 14.17], [0.0, 13.11, 16.48], [2.3, 18.02, 16.48], [2.3, 16.39, 18.78], [0.0, 14.76, 18.78], [0.0, 13.11, 21.09], [2.3, 18.02, 21.09], [2.3, 16.39, 23.39], [0.0, 14.76, 23.39], [0.2, 13.13, 25.69], [2.17, 18.01, 25.68], [2.21, 16.43, 27.99], [-0.01, 14.8, 27.95], [1.93, 2.67, 46.72], [2.81, 0.21, 46.72], [3.4, 3.51, 46.3], [1.34, 1.05, 46.3], [0.33, 19.3, 45.73], [4.41, 2.09, 45.73], [1.19, 3.16, 44.93], [3.54, 0.7, 44.93], [2.82, 18.64, 44.51], [1.92, 1.43, 44.51], [4.23, 0.63, 43.19], [0.51, 3.09, 43.19], [1.22, 1.38, 42.83], [3.51, 18.59, 42.83], [2.63, 2.45, 42.07], [2.1, 19.65, 42.07], [3.51, 1.05, 41.31], [1.22, 3.51, 41.31], [0.51, 1.8, 40.97], [4.22, 19.01, 40.96], [1.92, 3.43, 39.59], [2.82, 0.98, 39.59], [3.53, 18.93, 39.25], [1.21, 1.72, 39.25], [0.33, 0.33, 38.49], [4.41, 2.78, 38.49], [1.21, 18.6, 37.73], [3.53, 1.39, 37.73], [2.81, 19.34, 37.39], [1.92, 2.14, 37.39], [4.22, 1.31, 36.02], [0.51, 18.52, 36.02], [1.22, 2.06, 35.67], [3.51, 19.27, 35.67], [2.64, 3.12, 34.92], [2.11, 0.67, 34.91], [3.52, 1.73, 34.16], [1.22, 18.94, 34.15], [0.52, 2.48, 33.8], [4.23, 0.02, 33.79], [1.92, 18.85, 32.43], [2.84, 1.7, 32.47], [3.53, 19.63, 32.04], [1.22, 2.4, 32.08], [0.36, 1.02, 31.31], [4.47, 3.48, 31.25], [1.31, 19.27, 30.59], [3.5, 2.05, 30.61], [2.81, 0.43, 30.33], [2.02, 2.93, 30.17], [1.93, 17.42, 46.72], [2.81, 14.96, 46.72], [3.4, 18.26, 46.3], [1.34, 15.8, 46.3], [0.33, 14.38, 45.73], [4.41, 16.84, 45.73], [1.19, 17.91, 44.93], [3.54, 15.45, 44.93], [2.82, 13.72, 44.51], [1.92, 16.18, 44.51], [4.23, 15.38, 43.19], [0.51, 17.84, 43.19], [1.22, 16.13, 42.83], [3.51, 13.67, 42.83], [2.63, 17.2, 42.07], [2.1, 14.74, 42.07], [3.51, 15.8, 41.31], [1.22, 18.26, 41.31], [0.51, 16.55, 40.97], [4.22, 14.09, 40.96], [1.92, 18.18, 39.59], [2.82, 15.73, 39.59], [3.53, 14.01, 39.25], [1.21, 16.47, 39.25], [0.33, 15.08, 38.49], [4.41, 17.53, 38.49], [1.21, 13.68, 37.73], [3.53, 16.14, 37.73], [2.81, 14.43, 37.39], [1.92, 16.89, 37.39], [4.22, 16.06, 36.02], [0.51, 13.61, 36.02], [1.22, 16.81, 35.67], [3.51, 14.35, 35.67], [2.62, 17.88, 34.92], [2.09, 15.42, 34.92], [3.5, 16.47, 34.17], [1.2, 14.02, 34.15], [0.49, 17.23, 33.81], [4.2, 14.77, 33.79], [1.88, 13.97, 32.48], [2.79, 16.45, 32.48], [3.46, 14.68, 32.05], [1.15, 17.14, 32.11], [0.28, 15.78, 31.28], [4.44, 18.22, 31.24], [1.19, 14.35, 30.49], [3.41, 16.82, 30.73], [2.72, 15.21, 30.33], [1.98, 17.65, 30.07], [1.93, 12.5, 46.72], [2.81, 10.05, 46.72], [3.4, 13.34, 46.3], [1.34, 10.88, 46.3], [0.33, 9.47, 45.73], [4.41, 11.93, 45.73], [1.19, 12.99, 44.93], [3.54, 10.53, 44.93], [2.82, 8.8, 44.51], [1.92, 11.26, 44.51], [4.23, 10.46, 43.19], [0.51, 12.92, 43.19], [1.22, 11.22, 42.83], [3.51, 8.76, 42.83], [2.63, 12.28, 42.07], [2.1, 9.82, 42.07], [3.51, 10.88, 41.31], [1.22, 13.34, 41.31], [0.51, 11.63, 40.97], [4.22, 9.17, 40.96], [1.92, 13.27, 39.59], [2.82, 10.81, 39.59], [3.53, 9.1, 39.25], [1.21, 11.56, 39.25], [0.33, 10.16, 38.49], [4.41, 12.62, 38.49], [1.21, 8.76, 37.73], [3.53, 11.22, 37.73], [2.81, 9.51, 37.39], [1.92, 11.97, 37.39], [4.22, 11.15, 36.02], [0.51, 8.69, 36.02], [1.22, 11.89, 35.67], [3.51, 9.44, 35.67], [2.62, 12.96, 34.92], [2.1, 10.5, 34.92], [3.5, 11.57, 34.15], [1.23, 9.1, 34.17], [0.49, 12.31, 33.78], [4.23, 9.86, 33.81], [1.93, 9.09, 32.48], [2.78, 11.48, 32.44], [3.56, 9.76, 32.12], [1.17, 12.28, 32.03], [0.27, 10.85, 31.25], [4.36, 13.31, 31.26], [1.29, 9.43, 30.7], [3.37, 11.89, 30.66], [2.72, 10.29, 30.09], [1.89, 12.72, 30.27], [1.93, 7.59, 46.72], [2.81, 5.13, 46.72], [3.4, 8.43, 46.3], [1.34, 5.97, 46.3], [0.33, 4.55, 45.73], [4.41, 7.01, 45.73], [1.19, 8.07, 44.93], [3.54, 5.62, 44.93], [2.82, 3.89, 44.51], [1.92, 6.35, 44.51], [4.23, 5.55, 43.19], [0.51, 8.01, 43.19], [1.22, 6.3, 42.83], [3.51, 3.84, 42.83], [2.63, 7.36, 42.07], [2.1, 4.9, 42.07], [3.51, 5.97, 41.31], [1.22, 8.42, 41.31], [0.51, 6.71, 40.97], [4.22, 4.26, 40.96], [1.92, 8.35, 39.59], [2.82, 5.89, 39.59], [3.53, 4.18, 39.25], [1.21, 6.64, 39.25], [0.33, 5.24, 38.49], [4.41, 7.7, 38.49], [1.21, 3.85, 37.73], [3.53, 6.3, 37.73], [2.81, 4.59, 37.39], [1.92, 7.05, 37.39], [4.22, 6.23, 36.02], [0.51, 3.77, 36.02], [1.22, 6.98, 35.67], [3.51, 4.52, 35.67], [2.64, 8.04, 34.92], [2.11, 5.58, 34.92], [3.53, 6.64, 34.15], [1.24, 4.19, 34.15], [0.53, 7.4, 33.8], [4.25, 4.94, 33.78], [1.96, 4.13, 32.45], [2.85, 6.59, 32.48], [3.58, 4.91, 32.03], [1.26, 7.32, 32.05], [0.36, 5.94, 31.25], [4.42, 8.41, 31.31], [1.37, 4.54, 30.69], [3.51, 7.0, 30.5], [2.84, 5.36, 30.24], [1.97, 7.82, 30.35]], "largest_force_eV_per_A": 0.06}, "run_times": ["structure search with the learned potential PET-MAD and D3 (260 atoms): 867 s on 16 vCPUs (AMD EPYC).", "r²SCAN+rVV10 potentials and edges of a bulk crystal in our DFT code, 2 runs (4 to 10 atoms): 4 to 8 s each on 16 vCPUs (AMD EPYC).", "HSE06 band edges of a bulk crystal in our DFT code, 2 runs (4 to 10 atoms): 8 to 20 s each on 16 vCPUs (AMD EPYC, Intel Xeon).", "r²SCAN+rVV10 relaxation of a slab in our DFT code, 5 runs (60 to 260 atoms): 114 to 2,106 s each on 16 vCPUs (AMD EPYC, Intel Xeon).", "r²SCAN+rVV10 single point of a slab in our DFT code, 2 runs (260 atoms): 406 to 419 s each on 60 vCPUs (Intel Xeon).", "r²SCAN+rVV10 single point of a slab in our DFT code, 3 runs (60 to 200 atoms): 74 to 165 s each on 16 vCPUs (AMD EPYC, Intel Xeon)."]}